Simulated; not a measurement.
{"property": "energy of slip along a plane", "host": "CdTe", "host_structure": "zinc-blende", "slip": "slip by 1/6[1 1 -2] on (1 1 1), in the glide set", "condition": "−2% of biaxial strain", "series": ["The slip by 1/6[1 1 -2] on (1 1 1), in the glide set in zinc-blende CdTe, by biaxial strain"], "definition": "It's the generalised stacking-fault energy: the excess over the perfect crystal, for each unit of area, as the crystal above a plane slips on that below. Its highest value is the unstable fault energy, and isn't a dislocation's Peierls barrier. On the straight path the atoms and the cell relax only along the normal. No atom relaxes along the vector, and the plane keeps its smallest cell, so a lower route may exist. The strain lies in the fault's plane, and the crystal is free along the normal.", "method": "r²SCAN, with plane waves and PAW, in a leaning periodic cell of 12 atoms with no vacuum, and one slip plane in its 23 Å. The learned potential PET-MAD mapped 99 shifts, up to 0.9 Å to either side of the straight path, in the unstrained neutral crystal. It found no route over 4% lower, and r²SCAN's top fell by under 2% when it was shaken and freed sideways. The plane waves faded out smoothly about a cutoff of 390 eV, with Gaussian smearing of 0.05 eV, and energies are taken to zero width. It was relaxed on 6×6×1 k-points, and its energy is on 10×10×1. The DFT code's search for lower electronic states ran on each final structure, and included magnetic ones. HSE06, PBEsol and LDA repeated the highest points and the end as single points on r²SCAN's structures, at 300, 300 and 300 eV. The structures were scaled by 0.990 for PBEsol and 0.977 for LDA, which brings the pure host to that functional's own volume. HSE06 took the coarser mesh, and its energies add r²SCAN's change from that to the finer one. There is no spin–orbit coupling, and no vibration or temperature. Neighbours are listed out to 3.46 Å, or to 1.22 times the nearest one's distance if that is more.", "known_errors": "The energy of slip hasn't been checked against measurements. Cells half as long again moved six curves' tops by 0.3% on average. A search on a wider grid, with about four times the points, found no lower unbroken path for any of 20 curves drawn at random. The effect of strain or of carriers hasn't been checked against measurements.", "geometry_r2SCAN": {"vector_in_the_printed_cells_ang": [2.272, 1.312, 0.0], "its_length_ang": 2.624, "gap_between_the_atomic_planes_ang": 1.019}, "straight_path": {"highest_energy_mJ_per_m2": {"r2SCAN": 539, "HSE06": 531, "PBEsol": 576, "LDA": 636}, "its_share_of_the_vector": 0.5, "steepest_slope_r2SCAN_GPa": 6.93, "curve_r2SCAN": {"share_of_the_vector": [0.1, 0.2, 0.3, 0.4, 0.5, 0.6, 0.7, 0.8, 0.9, 1.0], "energy_mJ_per_m2": [102, 279, 424, 510, 539, 512, 427, 284, 108], "restoring_stress_GPa": [6.4, 6.47, 4.44, 2.16, 0.03, -2.11, -4.38, -6.42, -6.34, 0.0], "expansion_along_the_normal_ang": [0.06, 0.18, 0.27, 0.33, 0.35, 0.33, 0.27, 0.18, 0.07, 0.01], "gap_on_the_mesh_eV": [1.61, 1.38, 1.19, 1.07, 1.03, 1.07, 1.19, 1.38, 1.61, 1.74], "shortest_distance_across_the_plane_ang": ["Te–Cd 2.73", "Te–Cd 2.70", "Te–Cd 2.69", "Te–Cd 2.68", "Te–Cd 2.68", "Te–Cd 2.68", "Te–Cd 2.69", "Te–Cd 2.70", "Te–Cd 2.73", "Te–Cd 2.82"]}, "at_the_highest_point_r2SCAN": {"on_the_coarser_mesh_mJ_per_m2": 538, "nearest_inequivalent_atoms": [{"element": "Te", "height_ang": -4.54, "neighbours_ang": "4 Cd at 2.816", "bader_charge_e": -0.6}, {"element": "Cd", "height_ang": -3.52, "neighbours_ang": "1 Te at 2.806, 3 Te at 2.816", "bader_charge_e": 0.63}, {"element": "Te", "height_ang": -0.71, "neighbours_ang": "2 Cd at 2.680, 1 Cd at 2.806", "bader_charge_e": -0.64}, {"element": "Cd", "height_ang": 0.71, "neighbours_ang": "2 Te at 2.680, 1 Te at 2.792", "bader_charge_e": 0.6}, {"element": "Te", "height_ang": 3.5, "neighbours_ang": "1 Cd at 2.792, 3 Cd at 2.819", "bader_charge_e": -0.6}, {"element": "Cd", "height_ang": 4.53, "neighbours_ang": "4 Te at 2.819", "bader_charge_e": 0.61}], "cell_ang": [[4.544, 0.0, 0.0], [2.272, 3.935, 0.0], [1.136, 0.656, 23.438]], "atoms_ang": ["Cd 2.272 1.312 0.454", "Te 2.272 1.312 3.271", "Cd 4.544 2.624 4.304", "Te 4.544 2.624 7.120", "Cd 6.816 3.935 8.144", "Te 6.816 3.935 10.950", "Cd 3.408 1.968 12.371", "Te 3.408 1.968 15.163", "Cd 5.680 3.279 16.194", "Te 5.680 3.279 19.011", "Cd 1.136 0.656 20.044", "Te 1.136 0.656 22.860"]}}, "perfect_crystal_r2SCAN": {"space_group": "F-43m (216)", "unstrained_cell_to_which_the_indices_refer": {"a_ang": 6.558, "b_ang": 6.558, "c_ang": 6.558, "alpha": 90.0, "beta": 90.0, "gamma": 90.0}, "bulk_modulus_at_fixed_shape_and_sites_GPa": 40, "unstrained_gap_eV": 1.17, "stress_xx_yy_zz_GPa_tension_positive": [-1.5, -1.5, 0.0], "atoms": [{"element": "Cd", "neighbours_ang": "3 Te at 2.815, 1 Te at 2.829", "bader_charge_e": 0.61}, {"element": "Te", "neighbours_ang": "3 Cd at 2.815, 1 Cd at 2.829", "bader_charge_e": -0.61}]}, "run_times": ["r²SCAN relaxation of the perfect crystal, in the DFT code (2 atoms): 9 s on 8 vCPUs (AMD EPYC).", "a search of paths of slip on the learned potential PET-MAD (6 atoms): 28 s on 16 vCPUs (AMD EPYC).", "r²SCAN single points of the perfect crystal, in the DFT code (12 atoms): 36 s on 8 vCPUs (AMD EPYC).", "r²SCAN relaxations and single points along a slip, in the DFT code, 2 runs (12 atoms): 173 to 436 s each on 16 vCPUs (Intel Xeon, Intel Xeon 6975P-C).", "HSE06 single points on r²SCAN's structures, in the DFT code (12 atoms): 407 s on 16 vCPUs (Intel Xeon Platinum 8259CL).", "PBEsol search for the perfect crystal's volume, in the DFT code (2 atoms): 4 s on 8 vCPUs (AMD EPYC).", "PBEsol single points on r²SCAN's structures, in the DFT code (12 atoms): 34 s on 16 vCPUs (AMD EPYC).", "LDA search for the perfect crystal's volume, in the DFT code (2 atoms): 3 s on 8 vCPUs (AMD EPYC).", "LDA single points on r²SCAN's structures, in the DFT code (12 atoms): 62 s on 16 vCPUs (Intel Xeon)."]}